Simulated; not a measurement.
{"series": "Thermal ALD from Cu(hfac)(cod) and AlI3 and then H2", "what_changes": "the film or its face", "about": "These values are gathered from the members' own records, and the series may have further members that aren't given here. A pair of members is compared in the methods that have both. The methods disagree on it if two put it in opposite orders, each by more than any stated margin, and it's otherwise too close to tell if one is within that margin. Signs are counted likewise. A percentage is null where the mean size is within the margin. Agreement between methods doesn't show that they're right.", "quantities": [{"quantity": "the lowest temperature at which one dose of the precursor by itself leaves a C atom a nm² in broken ligands, in K", "methods_and_checks": ["Our own mean-field simulations of thermal ALD on one face of the film, every 25 °C from 50 to 650 °C, with rate constants from plane-wave DFT: rev-vdW-DF2's structures and vibrations, and each functional's single points. Doses are 10 Pa of the precursor for 2 s and 100 Pa of each co-reactant for 10 s. optB88-vdW is close kin to rev-vdW-DF2, and RPBE has no dispersion, which can give a molecule a false barrier to landing. The model has only the film's own surface and buries free carbon only where a quantity says so, so it can miss the decomposition that ends a real window. It assumes that by-products never return, so that an uphill cycle can run, that a dose of Si or B limits itself, and that just one layer of a compound film can react in a cycle, and mixes freely. It also assumes that H and a co-reactant's own species don't crowd the precursor's, though in DFT's layers they do. Many windows rest on that, so a note gives rev-vdW-DF2's value with shared crowding where it differs. Each cycle has its own list of steps, whose choice can change a carbon-bearing precursor's growth hundreds of times, and decide whether there is any. A full layer can jam, since a step's products need their whole size in it, which can give a false lack of growth. Growth can be very sensitive to those sizes: making one residue 7% smaller cut one cycle's a hundredfold, and giving fragments that differ only in H their own sizes, in place of one, moved some onsets by over 200 K, in several functionals alike. Growth counts as the film's where it's near its composition, the precursor doesn't go on depositing with its residues, and no one foreign solid stays favoured, with over one atom a nm² of its foreign elements on the face, through all the doses (in unlimited growth, the precursor's) of the last cycle, or of most of the last ones where they swing. One usually is after some dose, so a real film may be impure. Growth doesn't count as self-limited where a longer dose of the precursor, or of a co-reactant with Al or Zn, was found to raise the deposit steeply, to several layers. All four functionals put every checked deposition from a halide, a carbonyl or RuO4 too far uphill, by about half of its enthalpy's mean size, so a lack of growth, or etching, may be false even where they agree. This model missed our pass mark against published processes (70% of each outcome right, and temperatures within 50 K, better than guessing their median and 75% in order). So did an earlier version, whose cases guided its changes. It ran at its own doses, on flat faces, and is fitted to no case, but wasn't built blind to any. Growth counted, self-limited or not, at any temperature that the paper tried, unless one foreign solid stayed favoured. The figures are rev-vdW-DF2's. Its new cases are too few for a pass. Of 6 processes that grew the metal, it grew it in 3, but all of those are just old cases with one more dose. In 6 that grew an oxide or a nitride, it grew no metal, but nothing else either. For 7 precursors, its temperatures of decomposition were a mean 219 K from the published ones (42% of the absolute temperature; +162 K with its sign), or 120 K (23%; +40 K) if their carbon can become graphite, against 85 K for guessing their median. Many of the published ones are only upper bounds, and one is disputed. On the old cases, which are no test of the changes, it grew the metal in 19 of the 24 that did (RPBE in 4, and rev-vdW-DF2 in 2 if every adsorbate crowds every other), and wrongly in 3 of the 11 that didn't. It was off by 78 K (16%; +58 K) in 18 lowest reported temperatures of growth, against 47 K for guessing, and by 267 K (50%; +255 K) in 8 of decomposition, or 126 K (24%; +37 K) with graphite, against 86 K. Temperatures outside 50 to 650 °C count as those ends, and without graphite 9 of the 15 precursors didn't decompose below 650 °C. Most of the processes that grew the metal burn the ligands of Ru, Rh or Ir, and none confirms the model's growth from a chloride, or of a silicide or an aluminide. The model also missed our pass mark on published processes for Co, Cu, Ni, Pt, W and four nitrides, with no silicide or aluminide among them. They were listed beforehand, but the model was then changed after runs on closely related cycles, and a few weren't calculated. In rev-vdW-DF2 it grew the metal in 13 of 15 that did (7 if every adsorbate crowds every other, and 4 in RPBE), though two of those were only a Cu precursor's own decomposition. The count stayed at 13 until more of nitrogen's steps were added, which made it 14, but that came after these results had been seen, so the gain is no test. It grew the metal in just 2 of 12 more that had been set aside as poorer tests. It grew a conducting nitride in 2 of 10 that did, and only from 450 °C. Of 28 that gave an oxide, another nitride or nothing, it wrongly grew the conductor in 11 (4 with that crowding), and nothing in 14. With O₂ or O₃ as the only co-reactant, all 12 processes of Co, Cu, Ni and W really gave oxides, but it gave the metal in 7. It was off by a mean 122 K (23% of the absolute temperature; +89 K with its sign) in 11 lowest reported temperatures of growth, most of all on the nitrides, against 79 K for guessing their median. In 11 temperatures of decomposition, many only bounds and none on Cu or Ni, it was off by 264 K (51%; +264 K), or 135 K (26%; +84 K) with graphite, against 66 K. Those figures count as 650 °C the 2 that didn't grow below that, and the 7 that didn't decompose (1 with graphite)."], "members": [{"member": "η₂-CuAl(001)", "note": "Perhaps lower in rev-vdW-DF2, r²SCAN+rVV10, optB88-vdW and RPBE. As the precursor lands, a ligand already lets go of much of its hold on the metal, so its binding includes that, and its first barriers aren't those of the whole molecule. Whether a search finds such a form is partly chance, and can make similar precursors' binding differ by over 2 eV. The precursor's carbon has no sink in the model's main runs, so any that stays shuts the face, and limits the growth by assumption. A lack of deposition by the precursor alone, or a window's upper end, is therefore no sign that it's stable. In the other limit, if its carbon can also become graphite with no barrier, which may be too easy, the precursor alone still stops up to 650 °C in rev-vdW-DF2. Other residues, or fragments that don't reach bare C, can still shut the face, so that is no sign of stability either. Near or below the simulated amounts of F* and O*, DFT's layers rebuild the face or react, so their saturation is unsure, and a real face may go on reacting.", "rev-vdW-DF2": 323.0, "r²SCAN+rVV10": 323.0, "optB88-vdW": 323.0, "RPBE": 323.0}, {"member": "θ-CuAl₂(001)", "note": "Perhaps lower in rev-vdW-DF2, r²SCAN+rVV10, optB88-vdW and RPBE. As the precursor lands, a ligand already lets go of much of its hold on the metal, so its binding includes that, and its first barriers aren't those of the whole molecule. Whether a search finds such a form is partly chance, and can make similar precursors' binding differ by over 2 eV. The precursor's carbon has no sink in the model's main runs, so any that stays shuts the face, and limits the growth by assumption. A lack of deposition by the precursor alone, or a window's upper end, is therefore no sign that it's stable. In the other limit, if its carbon can also become graphite with no barrier, which may be too easy, the precursor alone still stops up to 650 °C in rev-vdW-DF2. Other residues, or fragments that don't reach bare C, can still shut the face, so that is no sign of stability either. Near or below the simulated amounts of Cu* and F*, DFT's layers rebuild the face or react, so their saturation is unsure, and a real face may go on reacting.", "rev-vdW-DF2": 323.0, "r²SCAN+rVV10": 323.0, "optB88-vdW": 323.0, "RPBE": 323.0}, {"member": "θ-CuAl₂(101)", "note": "Perhaps lower in rev-vdW-DF2, r²SCAN+rVV10, optB88-vdW and RPBE. As the precursor lands, a ligand already lets go of much of its hold on the metal, so its binding includes that, and its first barriers aren't those of the whole molecule. Whether a search finds such a form is partly chance, and can make similar precursors' binding differ by over 2 eV. The precursor's carbon has no sink in the model's main runs, so any that stays shuts the face, and limits the growth by assumption. A lack of deposition by the precursor alone, or a window's upper end, is therefore no sign that it's stable. In the other limit, if its carbon can also become graphite with no barrier, which may be too easy, the precursor alone still stops up to 650 °C in rev-vdW-DF2. Other residues, or fragments that don't reach bare C, can still shut the face, so that is no sign of stability either. Near or below the simulated amounts of Cu*, F* and O*, DFT's layers rebuild the face or react, so their saturation is unsure, and a real face may go on reacting.", "rev-vdW-DF2": 323.0, "r²SCAN+rVV10": 323.0, "optB88-vdW": 323.0, "RPBE": 323.0}], "agreement": {"margin": 25.0, "all methods but RPBE": {"on_each_member's_sign": {"agree": 3, "disagree": 0}, "on_each_pair's_order": {"agree": 0, "disagree": 0, "too_close_to_tell": 3}}, "all methods": {"on_each_member's_sign": {"agree": 3, "disagree": 0}, "on_each_pair's_order": {"agree": 0, "disagree": 0, "too_close_to_tell": 3}}, "r²SCAN+rVV10 against rev-vdW-DF2": {"on_each_member's_sign": {"agree": 3, "disagree": 0}, "on_each_pair's_order": {"agree": 0, "disagree": 0, "too_close_to_tell": 3}, "mean_difference": 0.0, "mean_absolute_difference_as_percent_of_the_mean_size": 0.0, "mean_absolute_difference_in_changes_between_members_as_percent_of_their_mean_size": null}, "optB88-vdW against rev-vdW-DF2": {"on_each_member's_sign": {"agree": 3, "disagree": 0}, "on_each_pair's_order": {"agree": 0, "disagree": 0, "too_close_to_tell": 3}, "mean_difference": 0.0, "mean_absolute_difference_as_percent_of_the_mean_size": 0.0, "mean_absolute_difference_in_changes_between_members_as_percent_of_their_mean_size": null}, "RPBE against rev-vdW-DF2": {"on_each_member's_sign": {"agree": 3, "disagree": 0}, "on_each_pair's_order": {"agree": 0, "disagree": 0, "too_close_to_tell": 3}, "mean_difference": 0.0, "mean_absolute_difference_as_percent_of_the_mean_size": 0.0, "mean_absolute_difference_in_changes_between_members_as_percent_of_their_mean_size": null}}}, {"quantity": "the width of the film's window of self-limited growth up to 400 °C, in K (25 for each temperature in it)", "methods_and_checks": ["Our own mean-field simulations of thermal ALD on one face of the film, every 25 °C from 50 to 650 °C, with rate constants from plane-wave DFT: rev-vdW-DF2's structures and vibrations, and each functional's single points. Doses are 10 Pa of the precursor for 2 s and 100 Pa of each co-reactant for 10 s. optB88-vdW is close kin to rev-vdW-DF2, and RPBE has no dispersion, which can give a molecule a false barrier to landing. The model has only the film's own surface and buries free carbon only where a quantity says so, so it can miss the decomposition that ends a real window. It assumes that by-products never return, so that an uphill cycle can run, that a dose of Si or B limits itself, and that just one layer of a compound film can react in a cycle, and mixes freely. It also assumes that H and a co-reactant's own species don't crowd the precursor's, though in DFT's layers they do. Many windows rest on that, so a note gives rev-vdW-DF2's value with shared crowding where it differs. Each cycle has its own list of steps, whose choice can change a carbon-bearing precursor's growth hundreds of times, and decide whether there is any. A full layer can jam, since a step's products need their whole size in it, which can give a false lack of growth. Growth can be very sensitive to those sizes: making one residue 7% smaller cut one cycle's a hundredfold, and giving fragments that differ only in H their own sizes, in place of one, moved some onsets by over 200 K, in several functionals alike. Growth counts as the film's where it's near its composition, the precursor doesn't go on depositing with its residues, and no one foreign solid stays favoured, with over one atom a nm² of its foreign elements on the face, through all the doses (in unlimited growth, the precursor's) of the last cycle, or of most of the last ones where they swing. One usually is after some dose, so a real film may be impure. Growth doesn't count as self-limited where a longer dose of the precursor, or of a co-reactant with Al or Zn, was found to raise the deposit steeply, to several layers. All four functionals put every checked deposition from a halide, a carbonyl or RuO4 too far uphill, by about half of its enthalpy's mean size, so a lack of growth, or etching, may be false even where they agree. This model missed our pass mark against published processes (70% of each outcome right, and temperatures within 50 K, better than guessing their median and 75% in order). So did an earlier version, whose cases guided its changes. It ran at its own doses, on flat faces, and is fitted to no case, but wasn't built blind to any. Growth counted, self-limited or not, at any temperature that the paper tried, unless one foreign solid stayed favoured. The figures are rev-vdW-DF2's. Its new cases are too few for a pass. Of 6 processes that grew the metal, it grew it in 3, but all of those are just old cases with one more dose. In 6 that grew an oxide or a nitride, it grew no metal, but nothing else either. For 7 precursors, its temperatures of decomposition were a mean 219 K from the published ones (42% of the absolute temperature; +162 K with its sign), or 120 K (23%; +40 K) if their carbon can become graphite, against 85 K for guessing their median. Many of the published ones are only upper bounds, and one is disputed. On the old cases, which are no test of the changes, it grew the metal in 19 of the 24 that did (RPBE in 4, and rev-vdW-DF2 in 2 if every adsorbate crowds every other), and wrongly in 3 of the 11 that didn't. It was off by 78 K (16%; +58 K) in 18 lowest reported temperatures of growth, against 47 K for guessing, and by 267 K (50%; +255 K) in 8 of decomposition, or 126 K (24%; +37 K) with graphite, against 86 K. Temperatures outside 50 to 650 °C count as those ends, and without graphite 9 of the 15 precursors didn't decompose below 650 °C. Most of the processes that grew the metal burn the ligands of Ru, Rh or Ir, and none confirms the model's growth from a chloride, or of a silicide or an aluminide. The model also missed our pass mark on published processes for Co, Cu, Ni, Pt, W and four nitrides, with no silicide or aluminide among them. They were listed beforehand, but the model was then changed after runs on closely related cycles, and a few weren't calculated. In rev-vdW-DF2 it grew the metal in 13 of 15 that did (7 if every adsorbate crowds every other, and 4 in RPBE), though two of those were only a Cu precursor's own decomposition. The count stayed at 13 until more of nitrogen's steps were added, which made it 14, but that came after these results had been seen, so the gain is no test. It grew the metal in just 2 of 12 more that had been set aside as poorer tests. It grew a conducting nitride in 2 of 10 that did, and only from 450 °C. Of 28 that gave an oxide, another nitride or nothing, it wrongly grew the conductor in 11 (4 with that crowding), and nothing in 14. With O₂ or O₃ as the only co-reactant, all 12 processes of Co, Cu, Ni and W really gave oxides, but it gave the metal in 7. It was off by a mean 122 K (23% of the absolute temperature; +89 K with its sign) in 11 lowest reported temperatures of growth, most of all on the nitrides, against 79 K for guessing their median. In 11 temperatures of decomposition, many only bounds and none on Cu or Ni, it was off by 264 K (51%; +264 K), or 135 K (26%; +84 K) with graphite, against 66 K. Those figures count as 650 °C the 2 that didn't grow below that, and the 7 that didn't decompose (1 with graphite)."], "members": [{"member": "η₂-CuAl(001)", "note": "As the precursor lands, a ligand already lets go of much of its hold on the metal, so its binding includes that, and its first barriers aren't those of the whole molecule. Whether a search finds such a form is partly chance, and can make similar precursors' binding differ by over 2 eV. The precursor's carbon has no sink in the model's main runs, so any that stays shuts the face, and limits the growth by assumption. A lack of deposition by the precursor alone, or a window's upper end, is therefore no sign that it's stable. In the other limit, if its carbon can also become graphite with no barrier, which may be too easy, the precursor alone still stops up to 650 °C in rev-vdW-DF2. Other residues, or fragments that don't reach bare C, can still shut the face, so that is no sign of stability either. Up to 400 °C the film is etched as CuI in only some functionals (325 to 400 °C in RPBE), so that may be their error. At 325 °C that gas's vapour pressure is about 1e-6 Pa in rev-vdW-DF2, 1e-10 Pa in r²SCAN+rVV10, 1e-7 Pa in optB88-vdW and 1e1 Pa in RPBE. Near or below the simulated amounts of F* and O*, DFT's layers rebuild the face or react, so their saturation is unsure, and a real face may go on reacting.", "rev-vdW-DF2": 0.0, "r²SCAN+rVV10": 0.0, "optB88-vdW": 0.0, "RPBE": 0.0}, {"member": "θ-CuAl₂(001)", "note": "As the precursor lands, a ligand already lets go of much of its hold on the metal, so its binding includes that, and its first barriers aren't those of the whole molecule. Whether a search finds such a form is partly chance, and can make similar precursors' binding differ by over 2 eV. The precursor's carbon has no sink in the model's main runs, so any that stays shuts the face, and limits the growth by assumption. A lack of deposition by the precursor alone, or a window's upper end, is therefore no sign that it's stable. In the other limit, if its carbon can also become graphite with no barrier, which may be too easy, the precursor alone still stops up to 650 °C in rev-vdW-DF2. Other residues, or fragments that don't reach bare C, can still shut the face, so that is no sign of stability either. Up to 400 °C the film is etched as CuI in only some functionals (350 to 400 °C in RPBE), so that may be their error. At 350 °C that gas's vapour pressure is about 1e-5 Pa in rev-vdW-DF2, 1e-9 Pa in r²SCAN+rVV10, 1e-6 Pa in optB88-vdW and 1e2 Pa in RPBE. Near or below the simulated amounts of Cu* and F*, DFT's layers rebuild the face or react, so their saturation is unsure, and a real face may go on reacting.", "rev-vdW-DF2": 0.0, "r²SCAN+rVV10": 0.0, "optB88-vdW": 0.0, "RPBE": 0.0}, {"member": "θ-CuAl₂(101)", "note": "As the precursor lands, a ligand already lets go of much of its hold on the metal, so its binding includes that, and its first barriers aren't those of the whole molecule. Whether a search finds such a form is partly chance, and can make similar precursors' binding differ by over 2 eV. The precursor's carbon has no sink in the model's main runs, so any that stays shuts the face, and limits the growth by assumption. A lack of deposition by the precursor alone, or a window's upper end, is therefore no sign that it's stable. In the other limit, if its carbon can also become graphite with no barrier, which may be too easy, the precursor alone still stops up to 650 °C in rev-vdW-DF2. Other residues, or fragments that don't reach bare C, can still shut the face, so that is no sign of stability either. Up to 400 °C the film is etched as CuI in only some functionals (350 to 400 °C in RPBE), so that may be their error. At 350 °C that gas's vapour pressure is about 1e-5 Pa in rev-vdW-DF2, 1e-9 Pa in r²SCAN+rVV10, 1e-6 Pa in optB88-vdW and 1e2 Pa in RPBE. Near or below the simulated amounts of Cu*, F*, I* and O*, DFT's layers rebuild the face or react, so their saturation is unsure, and a real face may go on reacting.", "rev-vdW-DF2": 0.0, "r²SCAN+rVV10": 0.0, "optB88-vdW": 0.0, "RPBE": 0.0}], "agreement": {"margin": 25.0, "all methods but RPBE": {"on_each_member's_sign": {"agree": 0, "disagree": 0, "too_close_to_tell": 3}, "on_each_pair's_order": {"agree": 0, "disagree": 0, "too_close_to_tell": 3}}, "all methods": {"on_each_member's_sign": {"agree": 0, "disagree": 0, "too_close_to_tell": 3}, "on_each_pair's_order": {"agree": 0, "disagree": 0, "too_close_to_tell": 3}}, "r²SCAN+rVV10 against rev-vdW-DF2": {"on_each_member's_sign": {"agree": 0, "disagree": 0, "too_close_to_tell": 3}, "on_each_pair's_order": {"agree": 0, "disagree": 0, "too_close_to_tell": 3}, "mean_difference": 0.0, "mean_absolute_difference_as_percent_of_the_mean_size": null, "mean_absolute_difference_in_changes_between_members_as_percent_of_their_mean_size": null}, "optB88-vdW against rev-vdW-DF2": {"on_each_member's_sign": {"agree": 0, "disagree": 0, "too_close_to_tell": 3}, "on_each_pair's_order": {"agree": 0, "disagree": 0, "too_close_to_tell": 3}, "mean_difference": 0.0, "mean_absolute_difference_as_percent_of_the_mean_size": null, "mean_absolute_difference_in_changes_between_members_as_percent_of_their_mean_size": null}, "RPBE against rev-vdW-DF2": {"on_each_member's_sign": {"agree": 0, "disagree": 0, "too_close_to_tell": 3}, "on_each_pair's_order": {"agree": 0, "disagree": 0, "too_close_to_tell": 3}, "mean_difference": 0.0, "mean_absolute_difference_as_percent_of_the_mean_size": null, "mean_absolute_difference_in_changes_between_members_as_percent_of_their_mean_size": null}}}]}